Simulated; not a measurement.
{"material": "P4mm PbTiO₃(210) on I4/mmm Ba₂PbO₄(001)", "family": "junctions of semiconductors and insulators", "design": {"substrate": "Ba2PbO4", "film": "PbTiO3", "fit": 1}, "method": "One abrupt interface between two stoichiometric slabs in vacuum, at 0 K, with the film strained to the substrate. Indices are on the axes of each space group's standard setting. Each crystal was relaxed beforehand in r²SCAN+rVV10 in VASP. The learned potential PET-MAD ranked its faces and endings, and with D3 chose the arrangement, and but for magnetic metals and some other magnets set the film's thinning and inner displacements and each slab's far face, which DFT holds as they are. r²SCAN+rVV10 in our DFT code (PAW, 480 eV, dipole correction) relaxed up to 6 Å on each side of the interface, and the same atoms of each slab alone, for up to three pairs of endings. The values are those of the pair with the highest work of separation less the cost of its two cuts, which is the potential's less what the bare slabs gain in DFT. Band edges are those of the unstrained bulk crystals in HSE06, plus any spin–orbit shift from r²SCAN in VASP, lined up by the atoms' potentials in each slab's middle, and followed to the interface along any field there.", "check_against_measurements": {"summary": "The valence offsets were compared with published measurements on 103 pairs, whatever face was measured, and the conduction offsets on 40, many of them derived from measured gaps. They were 0.91 and 0.93 eV off (root mean square). Half of the valence offsets were within 0.38 eV, but 19 missed by over 1 eV, and the worst by 3.9 eV. Sorted afterwards, those with a face that is said to be made neutral by a partly filled plane, or with a warning of a field, did no better than predicting no change, and those with a gap of over 6 eV were about 1.2 eV off. The work and the dipole are unchecked. About a fifth of the library was added after this comparison: most of its magnets, ordered alloys and semimetals, every crystal of over 24 atoms, and those with Pr, Nd or a noble gas.", "properties": {"valence offset": {"bar": "missed, with a mean error in a change of 0.92 eV, against a bar of 0.35 and 1.76 for predicting no change", "least_change_taken_as_resolved": "0.95 eV"}, "conduction offset": {"bar": "missed, with a mean error in a change of 0.70 eV, against a bar of 0.35 and 1.42 for predicting no change", "least_change_taken_as_resolved": "0.95 eV"}}}, "known_limit": "Our DFT code often warns that a k-mesh, which is shifted off Γ, lacks the crystal's symmetry. For 107 bulk crystals with that warning, the HSE06 gaps were within 0.1 eV of VASP's. Its effect on the slabs is untested.", "warnings": ["Nothing tests how far the two crystals would react in time, or whether this interface could be grown. Other faces, endings or oxygen contents can give very different values."], "caution": "Some of these results are doubtful; see the notes after them.", "substrate": {"formula": "Ba2PbO4", "space_group": "I4/mmm", "lattice_lengths_A": [4.31, 4.31, 13.245], "face": "(001)", "cells_in_the_ending": 1, "outer_planes_before_relaxing": "BaO, PbO₂ at 2.2 Å", "on_the_relaxed_bare_face": "each element's outermost atom lies at a depth of 0.0 Å for O, 0.2 Å for Ba and 2.1 Å for Pb", "hse06_gap_eV": 2.41, "r2scan_rvv10_gap_without_spin_orbit_coupling_eV": 1.74, "spin_orbit_coupling_included": true, "bare_ionisation_energy_eV": 4.88, "bare_electron_affinity_eV": 2.47}, "film": {"formula": "PbTiO3", "space_group": "P4mm", "lattice_lengths_A": [3.895, 3.895, 4.133], "face": "(210)", "cells_in_the_ending": 1, "outer_planes_before_relaxing": "TiO₂, PbO at 0.9 Å, TiO₂ at 1.7 Å, PbO at 2.6 Å", "on_the_relaxed_bare_face": "each element's outermost atom lies at a depth of 0.0 Å for O, 0.4 Å for Ti and 1.0 Å for Pb", "note": "The lattice lengths are the unstrained crystal's, and the bare levels the strained film's.", "hse06_gap_eV": 2.86, "r2scan_rvv10_gap_without_spin_orbit_coupling_eV": 2.0, "spin_orbit_coupling_included": true, "bare_ionisation_energy_eV": 5.87, "bare_electron_affinity_eV": 3.01}, "fit": "1 cell of PbTiO₃(210) on 2 of Ba₂PbO₄(001), with [001] along [010], in 37.2 Å² and 97 atoms; the film is strained by +4.3% and −1.0% in the plane and −0.7% along its normal", "values": {"valence_offset_eV": 1.5, "conduction_offset_eV": 1.95, "work_of_separation_J_per_m2": 1.74, "shortest_distance_across_A": 1.85, "interface_dipole_eV": 2.49, "alignment": "staggered (type II), with the lower conduction edge in Ba₂PbO₄ and the higher valence edge in PbTiO₃"}, "standard_errors": {}, "definitions": {"valence_offset_eV": "The film's valence edge less the substrate's.", "conduction_offset_eV": "The film's conduction edge less the substrate's.", "work_of_separation_J_per_m2": "The energy to part the interface into two relaxed slabs, with the film still strained.", "shortest_distance_across_A": "The shortest distance between an atom of the substrate and one of the film.", "interface_dipole_eV": "How far joining raises the film's levels against the substrate's, from where a common vacuum level puts them."}, "search": ["the learned potential PET-MAD, with D3's dispersion, relaxed 32 placings of 2 pairs of endings, and has a work of separation of 2.06 J/m² for this one", "Ba₂PbO₄ ends, before relaxing and in one cell of its face, in BaO, PbO₂ at 2.2 Å", "PbTiO₃ ends, before relaxing and in one cell of its face, in TiO₂, PbO at 0.9 Å, TiO₂ at 1.7 Å, PbO at 2.6 Å"], "other_endings": ["in the same DFT with PbTiO₃ ending in PbO, TiO₂ at 0.9 Å, PbO at 1.7 Å, TiO₂ at 2.6 Å, which ranks 0.77 J/m² behind: valence offset +1.18 eV, conduction offset +1.63 eV, dipole +2.42 eV and work of separation 0.97 J/m², with a bare ionisation energy of 6.12 eV for PbTiO₃ and Pb–O nearest across (its joined cell's furthest atom, of Pb, moved 1.38 Å; less sure, for a rearranged joined cell)"], "bonding": "shortest distance across 1.85 Å (Ti–O, the film's atom first); contacts within 1.17 times their covalent radii and 0.7 Å of both atoms' shortest: Ti–O 5.4 per nm² at 1.85–2.19 Å, Pb–O 2.7 per nm² at 2.47 Å, O–Ba 18.8 per nm² at 2.59–3.22 Å", "structure": {"cell_A": [[4.31, 0.0, 0.0], [0.0, 8.621, 0.0], [0.0, 0.0, 51.2]], "symbols": "O Ba Pb O O Ba O O Ba Pb O O Ba O O Ba Pb O O Ba O O Ba Pb O O Ba O O Ba Pb O O Ba O O Ba Pb O O Ba O Pb O Ti O O Pb O Ti O O Pb O Ti O O Pb O Ti O O Pb O Ti O O Pb O Ti O O Pb O Ti O O Pb O Ti O O Pb O Ti O O Pb O Ti O O Pb O Ti O O", "substrate_atoms": 42, "positions_from_the_learned_potential_A": [[4.3, 0.0, 6.8], [2.15, 2.15, 7.02], [4.31, 4.31, 8.93], [2.15, 4.31, 8.92], [4.3, 2.16, 8.92], [2.15, 2.15, 10.85], [4.31, 4.32, 11.09], [2.16, 2.16, 13.39], [4.31, 4.31, 13.63], [2.16, 2.16, 15.55], [4.31, 2.16, 15.55], [2.16, 4.31, 15.55], [0.0, 0.0, 17.46], [2.16, 2.16, 17.71], [0.0, 8.42, 19.98], [2.17, 2.2, 20.22], [0.01, 8.55, 22.1], [2.16, 0.01, 22.36], [0.02, 2.16, 21.99], [2.16, 2.2, 23.91], [0.07, 4.27, 24.4], [4.3, 4.31, 6.8], [2.15, 6.46, 7.02], [4.31, 0.0, 8.93], [2.15, 8.62, 8.92], [4.3, 6.47, 8.92], [2.15, 6.46, 10.85], [4.31, 0.01, 11.09], [2.16, 6.47, 13.39], [4.31, 8.62, 13.63], [2.16, 6.47, 15.55], [4.31, 6.47, 15.55], [2.16, 8.62, 15.55], [0.0, 4.31, 17.46], [2.16, 6.47, 17.71], [0.01, 4.48, 20.03], [2.16, 6.43, 20.25], [0.01, 4.38, 22.21], [2.17, 4.27, 22.13], [0.03, 6.49, 22.56], [2.04, 6.1, 24.95], [0.09, 1.75, 25.36], [2.02, 0.74, 43.97], [0.19, 4.57, 44.4], [4.1, 3.33, 43.22], [2.31, 3.05, 43.31], [0.27, 7.61, 43.39], [1.63, 5.78, 43.16], [0.23, 1.5, 42.81], [4.2, 8.38, 41.77], [2.39, 8.58, 41.82], [0.22, 4.22, 41.65], [1.87, 2.47, 40.7], [0.22, 6.81, 40.77], [4.13, 5.12, 39.96], [2.39, 5.07, 39.91], [0.26, 0.81, 40.0], [1.84, 7.66, 39.11], [0.24, 3.35, 39.1], [4.16, 1.63, 38.24], [2.39, 1.63, 38.24], [0.24, 5.94, 38.24], [1.84, 4.21, 37.37], [0.24, 8.53, 37.37], [4.16, 6.8, 36.51], [2.39, 6.8, 36.51], [0.24, 2.49, 36.51], [1.84, 0.76, 35.64], [0.24, 5.08, 35.64], [4.16, 3.35, 34.78], [2.39, 3.35, 34.78], [0.24, 7.66, 34.78], [1.84, 5.94, 33.91], [0.24, 1.63, 33.91], [4.16, 8.52, 33.05], [2.39, 8.53, 33.05], [0.24, 4.21, 33.05], [1.84, 2.49, 32.18], [0.24, 6.8, 32.18], [4.16, 5.08, 31.32], [2.39, 5.08, 31.32], [0.24, 0.77, 31.32], [1.81, 7.63, 30.36], [0.23, 3.33, 30.53], [4.13, 1.66, 29.61], [2.38, 1.62, 29.63], [0.23, 5.93, 29.63], [1.84, 4.28, 28.67], [0.23, 8.52, 28.73], [4.12, 6.8, 27.76], [2.34, 6.76, 27.82], [0.22, 2.51, 27.92], [1.52, 0.7, 26.96], [0.22, 5.07, 27.06], [4.12, 3.41, 26.17], [2.34, 3.51, 26.17], [0.14, 7.55, 26.13]], "relaxed_positions_A": [[4.3, 0.0, 6.8], [2.15, 2.15, 7.02], [4.31, 4.31, 8.93], [2.15, 4.31, 8.92], [4.3, 2.16, 8.92], [2.15, 2.15, 10.85], [4.31, 4.32, 11.09], [2.16, 2.16, 13.39], [4.31, 4.31, 13.63], [2.16, 2.16, 15.55], [4.31, 2.16, 15.55], [2.16, 4.31, 15.55], [0.0, 0.0, 17.46], [2.16, 2.16, 17.71], [0.02, 8.54, 19.95], [2.17, 2.22, 20.24], [0.02, 8.6, 22.05], [2.18, 0.06, 22.25], [0.03, 2.11, 22.05], [2.19, 2.21, 23.96], [0.03, 4.34, 24.35], [4.3, 4.31, 6.8], [2.15, 6.46, 7.02], [4.31, 0.0, 8.93], [2.15, 8.62, 8.92], [4.3, 6.47, 8.92], [2.15, 6.46, 10.85], [4.31, 0.01, 11.09], [2.16, 6.47, 13.39], [4.31, 8.62, 13.63], [2.16, 6.47, 15.55], [4.31, 6.47, 15.55], [2.16, 8.62, 15.55], [0.0, 4.31, 17.46], [2.16, 6.47, 17.71], [0.02, 4.39, 20.07], [2.17, 6.44, 20.31], [0.02, 4.39, 22.25], [2.17, 4.27, 22.1], [0.05, 6.54, 22.26], [2.06, 6.02, 25.18], [0.09, 1.77, 25.33], [1.95, 0.7, 44.02], [0.12, 4.54, 44.44], [4.03, 3.3, 43.26], [2.25, 3.02, 43.36], [0.2, 7.58, 43.44], [1.56, 5.74, 43.21], [0.16, 1.46, 42.86], [4.13, 8.35, 41.82], [2.33, 8.54, 41.87], [0.15, 4.18, 41.7], [1.8, 2.44, 40.75], [0.15, 6.78, 40.82], [4.07, 5.08, 40.0], [2.33, 5.04, 39.96], [0.19, 0.77, 40.05], [1.77, 7.62, 39.15], [0.18, 3.32, 39.15], [4.1, 1.59, 38.29], [2.33, 1.59, 38.29], [0.18, 5.9, 38.29], [1.77, 4.18, 37.42], [0.18, 8.49, 37.42], [4.1, 6.76, 36.56], [2.33, 6.77, 36.56], [0.18, 2.46, 36.56], [1.77, 0.73, 35.69], [0.18, 5.04, 35.69], [4.1, 3.32, 34.83], [2.33, 3.32, 34.83], [0.18, 7.63, 34.83], [1.77, 5.9, 33.96], [0.18, 1.6, 33.96], [4.1, 8.49, 33.1], [2.33, 8.49, 33.1], [0.18, 4.18, 33.1], [1.77, 2.45, 32.23], [0.18, 6.77, 32.23], [4.1, 5.04, 31.37], [2.33, 5.04, 31.37], [0.18, 0.73, 31.37], [1.75, 7.6, 30.49], [0.17, 3.31, 30.52], [4.07, 1.6, 29.68], [2.33, 1.59, 29.65], [0.19, 5.89, 29.65], [1.78, 4.24, 28.8], [0.19, 8.5, 28.76], [4.1, 6.77, 27.84], [2.32, 6.73, 27.86], [0.18, 2.47, 27.94], [1.51, 0.64, 27.02], [0.21, 5.06, 27.04], [4.12, 3.33, 26.28], [2.33, 3.47, 26.21], [0.11, 7.53, 26.18]], "largest_force_eV_per_A": 0.042}, "notes_on_the_results": {"warnings": ["The joined cell has rearranged, moving an atom of O in Ba₂PbO₄ by 2.0 Å, and another search could end elsewhere.", "The crystals have begun to react or mix, and the values include that. These atoms have lost at least half of their shortest bonds to their own crystal, and are bonded to the other: 1 Ba of Ba₂PbO₄ (from O to O) and 1 O of Ba₂PbO₄ (from Pb to Ti)."]}, "run_times": ["structure search with the learned potential PET-MAD and D3 (97 atoms): 365 s on 16 vCPUs (AMD EPYC).", "r²SCAN+rVV10 potentials and edges of a bulk crystal in our DFT code, 2 runs (5 to 7 atoms): 4 to 9 s each on 16 vCPUs (AMD EPYC, Intel Xeon).", "HSE06 band edges of a bulk crystal in our DFT code, 2 runs (5 to 7 atoms): 10 to 12 s each on 16 vCPUs (AMD EPYC, Intel Xeon).", "r²SCAN+rVV10 relaxation of a slab in our DFT code, 5 runs (42 to 97 atoms): 29 to 319 s each on 16 vCPUs (AMD EPYC).", "r²SCAN+rVV10 single point of a slab in our DFT code, 5 runs (42 to 97 atoms): 38 to 135 s each on 16 vCPUs (AMD EPYC)."]}